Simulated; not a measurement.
{"series": "Adsorption of the methylaluminium chlorides on β-Si₃N₄(0001) with 6.0 NH₂ and 6.0 NH per nm²", "what_changes": "the number of Cl", "about": "These values are gathered from the members' own records, and the series may have further members that aren't given here. A pair of members is compared in the methods that have both. The methods disagree on it if two put it in opposite orders, each by more than any stated margin, and it's otherwise too close to tell if one is within that margin. Signs are counted likewise. A percentage is null where the mean size is within the margin. Agreement between methods doesn't show that they're right.", "quantities": [{"quantity": "adsorption energy, in eV", "methods_and_checks": ["Plane-wave PAW DFT, with one adsorbate in a periodic slab's cell. A learned potential proposed the poses, r²SCAN+rVV10 relaxed the best, and the other functionals took its lowest structure, which they relaxed again on metals and left as it was elsewhere, so another form may be lower in them. Each value is for the lowest structure found in which the adsorbate stays whole, counted from the clean slab and the free adsorbate, and is negative for binding. A member that reacted in every start, or in effect in its lowest structure, is missing. Reactions weren't searched for and no barrier was calculated, so a member with no remark on a lower product may be only metastable too. Members can also differ in their cell, as each one's coverage shows, and unlike surfaces in their slab's thickness and in how fully they're ended."], "members": [{"member": "AlMe3", "note": "0.7 per nm²; Al bonded to the surface's N at 2.03 Å; counted from the monomer, though its vapour can be largely dimers; its class is unchecked against measurements", "r²SCAN+rVV10": -1.48, "rev-vdW-DF2": -1.29, "RPBE-D3": -1.37, "HSE06-D3": -1.56, "ωB97M-V": -1.45}, {"member": "AlMe2Cl", "note": "0.7 per nm²; Al bonded to the surface's N at 1.99 Å, hydrogen-bonded; counted from the monomer, though its vapour can be largely dimers; its class is unchecked against measurements", "r²SCAN+rVV10": -1.78, "rev-vdW-DF2": -1.6, "RPBE-D3": -1.65, "HSE06-D3": -1.9, "ωB97M-V": -1.75}, {"member": "AlMeCl2", "note": "0.7 per nm²; Al bonded to the surface's N at 1.95 Å, hydrogen-bonded; counted from the monomer, though its vapour can be largely dimers; its class is unchecked against measurements", "r²SCAN+rVV10": -2.08, "rev-vdW-DF2": -1.87, "RPBE-D3": -1.93, "HSE06-D3": -2.22, "ωB97M-V": -2.05}, {"member": "AlCl3", "note": "0.7 per nm²; Al bonded to the surface's N at 1.92 Å; counted from the monomer, though its vapour can be largely dimers; its class is unchecked against measurements", "r²SCAN+rVV10": -2.4, "rev-vdW-DF2": -2.18, "RPBE-D3": -2.24, "HSE06-D3": -2.56, "ωB97M-V": -2.38}], "agreement": {"margin": 0.05, "all methods": {"on_each_member's_sign": {"agree": 4, "disagree": 0}, "on_each_pair's_order": {"agree": 6, "disagree": 0}}, "rev-vdW-DF2 against r²SCAN+rVV10": {"on_each_member's_sign": {"agree": 4, "disagree": 0}, "on_each_pair's_order": {"agree": 6, "disagree": 0}, "mean_difference": 0.2, "mean_absolute_difference_as_percent_of_the_mean_size": 10.3, "mean_absolute_difference_in_changes_between_members_as_percent_of_their_mean_size": 4.6}, "RPBE-D3 against r²SCAN+rVV10": {"on_each_member's_sign": {"agree": 4, "disagree": 0}, "on_each_pair's_order": {"agree": 6, "disagree": 0}, "mean_difference": 0.137, "mean_absolute_difference_as_percent_of_the_mean_size": 7.1, "mean_absolute_difference_in_changes_between_members_as_percent_of_their_mean_size": 5.6}, "HSE06-D3 against r²SCAN+rVV10": {"on_each_member's_sign": {"agree": 4, "disagree": 0}, "on_each_pair's_order": {"agree": 6, "disagree": 0}, "mean_difference": -0.125, "mean_absolute_difference_as_percent_of_the_mean_size": 6.5, "mean_absolute_difference_in_changes_between_members_as_percent_of_their_mean_size": 8.5}, "ωB97M-V against r²SCAN+rVV10": {"on_each_member's_sign": {"agree": 4, "disagree": 0}, "on_each_pair's_order": {"agree": 6, "disagree": 0}, "mean_difference": 0.0275, "mean_absolute_difference_as_percent_of_the_mean_size": 1.4, "mean_absolute_difference_in_changes_between_members_as_percent_of_their_mean_size": 1.0}}}]}